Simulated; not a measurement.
{"formula": "Gd2HgPb3", "space_group": "Cmmm", "property": "orbital make-up of the electronic states", "method": {"name": "r²SCAN, with Löwdin's projections of the states", "program": "our DFT code", "known_error": "In our tests on 61 crystals, our DFT code and VASP agreed within 0.05 eV on a centre and 1 point on a share nine times in ten, but another choice of orbitals often changes a share by 10 to 60% of itself, and typically moves a centre by 0.1 eV, or by 0.3 for an early metal's d and 0.7 for a metal's p."}, "notes": ["Our DFT code projects the states on free atoms' orbitals, made orthogonal by Löwdin's method, and our own script averages over energy, so counts and shares are approximate.", "A shell's centre is the mean energy of the middle 80% of its filled states, over all its element's atoms, and its marks are the means around their 10% and 90% points. Its count includes its share of the bonds, so a formally empty shell has one too.", "r²SCAN puts Gd's filled 4f states about 3 eV too high, and its empty ones too low.", "Energies are from the Fermi level, and states are counted down to −12 eV, or −17 for Gd 5d, Hg 5d, Pb 6s and Pb 6p. A shell may have gaps between its marks, so its centre is a mean and needn't be a level. Weight in a distant band can pull a mark far out, and the centre too.", "Densities of states are of both spins, and are converged to about 5%, except beside narrow peaks and in dips. Those at the Fermi level are averaged over about 0.1 eV, so beside a steep edge they take in its tail.", "The rest of the states lies in shells that aren't named, such as most elements' outer s, or in no orbital, as between the atoms. Most metals' empty p shells aren't projected on, so their neighbours' counts and shares take in part of that weight.", "The d shell of Gd is wide enough to take in part of the neighbours' states, so its weight in the filled states and at the Fermi level can be too high.", "These states are calculated without spin–orbit coupling, which would split Gd 4f, Hg 5d and Pb 6p.", "The remaining notes are on the crystal's structure and ground state.", "r²SCAN can choose the wrong magnetic order in a metal."], "structure": {"cell": {"a": 4.534, "b": 15.623, "c": 4.68}, "sites": [["Gd", "4i", 0, 0.3515, 0], ["Hg", "2c", 0.5, 0, 0.5], ["Pb", "2a", 0, 0, 0], ["Pb", "4j", 0, 0.176, 0.5]], "relaxed_in": "r²SCAN", "starting_structure": "a guess, made by putting other elements into another crystal's structure, and relaxing or resizing it with learned potentials"}, "values": {"filled_shells": {"Gd 5d": {"electrons_per_atom": 2.3, "centre_eV": -2.09, "lower_mark_eV": -7.7, "upper_mark_eV": -0.4}, "Gd 4f": {"electrons_per_atom": 7.0, "centre_eV": -5.81, "lower_mark_eV": -5.9, "upper_mark_eV": -5.8}, "Hg 5d": {"electrons_per_atom": 9.9, "centre_eV": -7.49, "lower_mark_eV": -7.8, "upper_mark_eV": -7.1}, "Pb 6s": {"electrons_per_atom": 1.6, "centre_eV": -8.63, "lower_mark_eV": -10.1, "upper_mark_eV": -4.8}, "Pb 6p": {"electrons_per_atom": 2.7, "centre_eV": -2.27, "lower_mark_eV": -6.3, "upper_mark_eV": -0.6}}, "states_at_the_fermi_level_per_eV_per_atom": 0.48, "mean_states_per_eV_per_atom_in_ranges_from_the_fermi_level": {"−1.5 to 0 eV": 0.58, "−0.3 to 0 eV": 0.49, "0 to 0.3 eV": 0.48, "0 to 1.5 eV": 1.84}, "shares_at_the_fermi_level_percent": {"Gd 5d": 42, "Pb 6p": 40, "Gd 4f": 4, "Pb 6s": 3, "Hg 5d": 1, "the rest": 10}, "states_at_the_fermi_level_per_eV_per_atom_of_its_element": {"Gd 5d": 0.6, "Gd 4f": 0.058, "Hg 5d": 0.02, "Pb 6s": 0.033, "Pb 6p": 0.38}}, "ground_state": {"method": "r²SCAN", "program": "our DFT code", "energy_above_hull_meV_per_atom": 0, "magnetic_order": "antiferromagnetic"}, "notes_on_the_results": {"notes": ["Within 1.5 eV of the Fermi level the density of states, per eV and atom and averaged over about 0.1 eV, is highest (8.13) at +1.35 eV. It stays above half of that from +1.23 to +1.48 eV. Within 1.5 eV of the Fermi level it is lowest (0.47) at +0.30 eV."]}, "run_times": {"this_property": ["Our DFT code, r²SCAN single point with density of states (12 atoms, 8×8×8 k-mesh, 15×15×15 k-mesh for the density of states, spin-polarised): 5.8 min on 16 vCPUs (Intel Xeon)."]}}